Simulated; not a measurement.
{"formula": "FrCeAgS3", "space_group": "Cmcm", "property": "relaxed structure and formation energy", "method": {"name": "r²SCAN+rVV10", "program": "dft", "known_error": "On compounds with a large volume per atom in our tests, it missed measured formation enthalpies by 0.06 eV per atom and volumes by 1.7% on average."}, "notes": ["A learned potential took the relaxation's first steps, and DFT finished it. No distortion of lower symmetry was looked for, except any that an order of spins or orbitals brings, so the crystal may be unstable against one.", "The values with spin–orbit coupling rest on a further run, with no atom moved. All the others leave it out.", "The hull is built from a list of measured and predicted phases of these elements, in the same method. Most of those were relaxed by a learned potential and then loosely by DFT, which in a few left the potential's cell as it was.", "A label such as S1 counts that element's sites, in the structure's order.", "Our list of phases has no other structure of this formula, so none was compared.", "Nearly all the compounds of Fr from which the hull is built are copies of like elements' compounds, so a missing competing phase is likelier than usual.", "r²SCAN leaves the 4f electron of trivalent Ce at the Fermi level, which can make an insulator a metal. A partly filled 4f shell has several states in r²SCAN, and a calculation can end in one that is up to 0.1 eV per atom above the lowest.", "Francium has no stable isotope, so this crystal is radioactive.", "r²SCAN+rVV10 puts Cu's and Ag's filled d levels too high, so such a compound's gap is typically 0.6 to 1.1 eV too narrow, and can close.", "With spin–orbit coupling a gap in r²SCAN+rVV10 is usually too narrow, so it needn't be nearer the real one than the gap without."], "caution": "Some of these results are doubtful; see the notes after them.", "structure": {"cell": {"a": 4.156, "b": 15.364, "c": 10.582}, "sites": [["Fr", "4c", 0, 0.2587, 0.25], ["Ag", "4c", 0, 0.5423, 0.25], ["Ce", "4a", 0, 0, 0], ["S", "4c", 0, 0.9464, 0.25], ["S", "8f", 0, 0.3851, 0.5402]], "relaxed_in": "r²SCAN+rVV10", "before_relaxation": {"source": "a guess, made by putting other elements into another crystal's structure, with its cell estimated from like compounds, by learned potentials and a fit to DFT's volumes", "space_group": "Cmcm", "cell": {"a": 4.202, "b": 15.7, "c": 10.705}, "sites": [["Fr", "4c", 0, 0.2579, 0.25], ["Ag", "4c", 0, 0.5412, 0.25], ["Ce", "4a", 0, 0, 0], ["S", "4c", 0, 0.9454, 0.25], ["S", "8f", 0, 0.386, 0.5418]]}}, "values": {"formation_energy_eV_per_atom": -1.528, "energy_above_hull_meV_per_atom": 0, "band_gap_eV": 0.98, "gap_is_direct": false, "least_direct_gap_eV": 0.99, "density_g_per_cm3": 5.58, "volume_Å3_per_atom": 28.15, "magnetic_order": "none", "formation_energy_with_spin_orbit_eV_per_atom": -1.531, "band_gap_with_spin_orbit_eV": 0.86, "least_direct_gap_with_spin_orbit_eV": 0.89, "dimensions_of_bonding": 3, "is_polar": false, "nearest_neighbours_Å": {"Ag–S": 2.48, "Ce–S": 2.76, "Fr–S": 3.55}, "neighbours": {"Fr": "8 S (2 at 3.55, 2 at 3.63 and 4 at 3.76 Å)", "Ag": "4 S (2 at 2.48 and 2 at 2.55 Å) and 4 Ce at 3.43 Å [AgS₄ tetrahedron, angles 105 to 127°]", "Ce": "6 S (4 at 2.76 and 2 at 2.77 Å) and 4 Ag at 3.43 Å [CeS₆ octahedron, angles 82 to 98°]", "S1": "2 Ag at 2.55 Å, 2 Ce at 2.77 Å and 2 Fr at 3.55 Å", "S2": "1 Ag at 2.48 Å, 2 Ce at 2.76 Å and 3 Fr (1 at 3.63 and 2 at 3.76 Å)"}, "shortest_distances_of_other_pairs_Å": {"Fr–Ag": 3.92}, "lowest_mixture_of_other_formulas": [{"formula": "FrAg3S2", "space_group": "C2/m", "share_of_atoms": 0.333, "formation_energy_eV_per_atom": -0.49, "structure_is_by_analogy": true}, {"formula": "Ce3S5", "space_group": "Pnma", "share_of_atoms": 0.318, "formation_energy_eV_per_atom": -2.321, "structure_is_by_analogy": true}, {"formula": "FrCeS2", "space_group": "P6_3/mmc", "share_of_atoms": 0.191, "formation_energy_eV_per_atom": -2.086, "structure_is_by_analogy": true}, {"formula": "Fr2S3", "space_group": "Cmc2_1", "share_of_atoms": 0.159, "formation_energy_eV_per_atom": -0.96, "structure_is_by_analogy": true}], "energy_above_that_mixture_meV_per_atom": -78}, "notes_on_the_results": {"notes": ["Through its 4 S, Ag shares edges with 4 Ce, and corners with 2 Ag (Ag–S–Ag 109°). Through its 6 S, Ce shares edges with 4 Ag and 2 Ce, and corners with 2 Ce (Ce–S–Ce 145°). That count leaves out Fr.", "The formation energy is relative to bcc Fr (a calculated form, as the solid has never been made), fcc Ag, fcc Ce and orthorhombic S₈.", "The relaxed crystal is itself among the listed phases, one built by analogy with a form of CsAgUS₃.", "No moments survive from a start with parallel spins.", "The band gap is indirect, from a point near k = (0, 1, 0.25) to the zone-boundary point k = (0, 1, 0). At their nearest, the two edges' k-points lie 0.15 Å⁻¹ apart. The least direct gap lies at a point near k = (0, 1, 0.25). Here k is in the reciprocal axes of the conventional cell.", "Its Ce comes out tetravalent, with no moment, which is doubtful in a compound without N, O, F or Cl: in our tests Ce was trivalent in all 30 such compounds that had a gap and a measured structure, though most of their formulas ask for that. So the real crystal, if it exists, may have moments on Ce, and then a narrower gap or none, whatever the method's usual error."]}, "run_times": {"relaxation_and_ground_state": ["The learned potential PET-MAD, first guess at the structure, which DFT may not use (12 atoms): 8 s on 4 vCPUs (AMD EPYC).", "r²SCAN+rVV10 single point, 3 runs (12 atoms): from 68 s (48 k-points) to 3.8 min (48 k-points, spin-polarised) on 4 vCPUs (Intel Xeon), summing to 7.0 min.", "r²SCAN+rVV10 relaxation (12 atoms, 81 k-points, 7 steps): 74 s on 16 vCPUs (AMD EPYC).", "r²SCAN+rVV10 single point with band energies (12 atoms, 80 k-points, bands at 100 k-points): 44 s on 16 vCPUs (Intel Xeon).", "r²SCAN+rVV10 single point with band energies (12 atoms, 80 k-points, bands at 19 k-points): 84 s on 4 vCPUs (Intel Xeon).", "r²SCAN+rVV10+SOC single point with band energies, 2 runs (12 atoms, 48 k-points): 1.8 min (bands at 11 k-points) and 9.9 min (with a search for the band edges over many further k-points) on 16 vCPUs (Intel Xeon).", "Together these used 4.2 vCPU-hours."]}}